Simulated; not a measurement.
{"property": "energy of slip along a plane", "host": "Ge", "host_structure": "diamond-cubic", "slip": "slip by 1/6[1 1 -2] on (1 1 1), in the glide set", "series": ["The slip by 1/6[1 1 -2] on (1 1 1), in the glide set in diamond-cubic crystals", "Slip in diamond-cubic Ge"], "definition": "It's the generalised stacking-fault energy: the excess over the perfect crystal, for each unit of area, as the crystal above a plane slips on that below. Its highest value is the unstable fault energy, and isn't a dislocation's Peierls barrier. On the straight path the atoms and the cell relax only along the normal. No atom relaxes along the vector, and the plane keeps its smallest cell, so a lower route may exist.", "method": "r²SCAN, with plane waves and PAW, in a leaning periodic cell of 14 atoms with no vacuum, and one slip plane in its 23 Å. The learned potential PET-MAD mapped 99 shifts, up to 0.8 Å to either side of the straight path. It found no route over 4% lower, and r²SCAN's top fell by under 2% when it was shaken and freed sideways. The plane waves faded out smoothly about a cutoff of 360 eV, with Gaussian smearing of 0.05 eV, and energies are taken to zero width. It was relaxed on 7×7×2 (generalised) k-points, and its energy is on 12×12×3 (generalised). The DFT code's search for lower electronic states ran on each final structure, and included magnetic ones. HSE06, PBEsol and LDA repeated the highest points and the end as single points on r²SCAN's structures, at 300, 300 and 300 eV. The structures were scaled by 1.000 for PBEsol and 0.991 for LDA, which brings the pure host to that functional's own volume. HSE06 took the coarser mesh, and its energies add r²SCAN's change from that to the finer one. There is no spin–orbit coupling, and no vibration or temperature. Neighbours are listed out to 3.00 Å, or to 1.22 times the nearest one's distance if that is more.", "known_errors": "The energy of slip hasn't been checked against measurements. Cells half as long again moved six curves' tops by 0.3% on average. A search on a wider grid, with about four times the points, found no lower unbroken path for any of 20 curves drawn at random.", "geometry_r2SCAN": {"vector_in_the_printed_cells_ang": [2.007, 1.159, 0.0], "its_length_ang": 2.318, "gap_between_the_atomic_planes_ang": 0.819}, "straight_path": {"highest_energy_mJ_per_m2": {"r2SCAN": 1664, "HSE06": 1736, "PBEsol": 1484, "LDA": 1545}, "agreement": "The methods agree on the sign. They span 252, or 16% of their mean size.", "its_share_of_the_vector": 0.5, "steepest_slope_r2SCAN_GPa": 23.16, "curve_r2SCAN": {"share_of_the_vector": [0.1, 0.2, 0.3, 0.4, 0.5, 0.6, 0.7, 0.8, 0.9, 1.0], "energy_mJ_per_m2": [265, 782, 1247, 1543, 1664, 1572, 1290, 839, 338, 77.8], "restoring_stress_GPa": [19.82, 22.21, 16.04, 9.06, 0.75, -8.27, -15.5, -21.71, -19.48, 0.0], "expansion_along_the_normal_ang": [0.03, 0.13, 0.26, 0.31, 0.35, 0.32, 0.25, 0.13, 0.05, 0.03], "gap_on_the_mesh_eV": [0.0, 0.0, 0.0, 0.0, 0.0, 0.0, 0.0, 0.0, 0.09, 0.29], "shortest_distance_across_the_plane_ang": ["Ge–Ge 2.38", "Ge–Ge 2.34", "Ge–Ge 2.34", "Ge–Ge 2.34", "Ge–Ge 2.34", "Ge–Ge 2.34", "Ge–Ge 2.34", "Ge–Ge 2.34", "Ge–Ge 2.38", "Ge–Ge 2.46"]}, "at_the_highest_point_r2SCAN": {"on_the_coarser_mesh_mJ_per_m2": 1644, "nearest_inequivalent_atoms": [{"element": "Ge", "height_ang": -3.86, "neighbours_ang": "3 Ge at 2.457, 1 Ge at 2.464", "bader_charge_e": 0.02}, {"element": "Ge", "height_ang": -3.04, "neighbours_ang": "1 Ge at 2.439, 3 Ge at 2.457", "bader_charge_e": 0.03}, {"element": "Ge", "height_ang": -0.6, "neighbours_ang": "2 Ge at 2.342, 1 Ge at 2.439", "bader_charge_e": -0.04}], "cell_ang": [[4.014, 0.0, 0.0], [2.007, 3.476, 0.0], [-1.004, 1.738, 23.288]], "atoms_ang": ["Ge 2.007 1.159 0.266", "Ge 2.007 1.159 2.727", "Ge 4.014 2.317 3.543", "Ge 4.014 2.317 6.007", "Ge 2.007 3.476 6.823", "Ge 2.007 3.476 9.262", "Ge 3.011 1.738 10.469", "Ge 3.011 1.738 12.907", "Ge 1.004 2.897 13.724", "Ge 1.004 2.897 16.188", "Ge 3.011 4.056 17.003", "Ge 3.011 4.056 19.465", "Ge 3.011 1.738 20.279", "Ge 3.011 1.738 22.740"]}}, "energy_at_the_straight_path's_end_mJ_per_m2": {"r2SCAN": 77.8, "HSE06": 69.0, "PBEsol": 69.9, "LDA": 72.1}, "perfect_crystal_r2SCAN": {"space_group": "Fd-3m (227)", "unstrained_cell_to_which_the_indices_refer": {"a_ang": 5.677, "b_ang": 5.677, "c_ang": 5.677, "alpha": 90.0, "beta": 90.0, "gamma": 90.0}, "bulk_modulus_at_fixed_shape_and_sites_GPa": 72, "unstrained_gap_eV": 0.36, "atoms": [{"element": "Ge", "neighbours_ang": "4 Ge at 2.458", "bader_charge_e": 0.0}]}, "run_times": ["r²SCAN relaxation of the perfect crystal, in the DFT code (2 atoms): 8 s on 8 vCPUs (AMD EPYC).", "a search of paths of slip on the learned potential PET-MAD (8 atoms): 23 s on 16 vCPUs (AMD EPYC).", "r²SCAN single points of the perfect crystal, in the DFT code (14 atoms): 67 s on 8 vCPUs (AMD EPYC 9755).", "r²SCAN relaxations and single points along a slip, in the DFT code, 2 runs (14 atoms): 225 to 1,177 s each on 16 vCPUs (AMD EPYC 9755).", "HSE06 single points on r²SCAN's structures, in the DFT code (14 atoms): 532 s on 16 vCPUs (AMD EPYC 9755).", "PBEsol search for the perfect crystal's volume, in the DFT code (2 atoms): 3 s on 8 vCPUs (AMD EPYC).", "PBEsol single points on r²SCAN's structures, in the DFT code (14 atoms): 73 s on 16 vCPUs (Intel Xeon 6975P-C).", "LDA search for the perfect crystal's volume, in the DFT code (2 atoms): 4 s on 8 vCPUs (AMD EPYC).", "LDA single points on r²SCAN's structures, in the DFT code (14 atoms): 66 s on 16 vCPUs (Intel Xeon 6975P-C)."]}